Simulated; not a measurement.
{"series": "Single impacts of Ar at 50 eV on Mo(110), at 75° from the normal, aimed at point 1 of an evenly scattered sequence", "what_changes": "the surface's ending or coverage, and with it the atoms at the aim", "about": "These values are gathered from the members' own records, and the series may have further members that aren't given here. A pair of members is compared in the methods that have both. The methods disagree on it if two put it in opposite orders, each by more than any stated margin, and it's otherwise too close to tell if one is within that margin. Signs are counted likewise. A percentage is null where the mean size is within the margin. Agreement between methods doesn't show that they're right.", "quantities": [{"quantity": "the share of its energy that the projectile takes away, in %", "methods_and_checks": [{"for": ["Mo(110), with half a layer of O in threefold hollows (2×1)"], "about": "Each value is from one trajectory of a neutral atom into a slab at rest, by Born–Oppenheimer dynamics in VASP in the functional that is named. It hasn't been checked against measurements. The periodic cells are small, which can change what leaves and the damage. Such cells were tested against much larger ones with Ar, on a learned potential. Where either cell lost an atom off its top, both lost as many in about 70%. The counts of broken bonds differed by 28% of their mean. Bonds are judged by distance."}, {"for": ["bare Mo(110)"], "about": "Each value is from one trajectory of a neutral atom into a slab at rest, by Born–Oppenheimer dynamics in VASP in the functional that is named. In r²SCAN this method passed our check against measured scattering and trapping of noble gases on Pt and W, which doesn't test damage or sputtering. The periodic cells are small, which can change what leaves and the damage. Such cells were tested against much larger ones with Ar, on a learned potential. Where either cell lost an atom off its top, both lost as many in about 70%. The counts of broken bonds differed by 28% of their mean. Bonds are judged by distance."}], "members": [{"member": "Mo(110), with half a layer of O in threefold hollows (2×1)", "note": "In r²SCAN: The Ar is reflected, and keeps 38.74 eV (77.5% of its energy). Nothing else leaves within 226 fs. Once relaxed, atoms of the slab that have moved by over 1 Å: 1 O (it began 1.1 Å above the host's top). The furthest move is 2.53 Å. Bonds between its remaining atoms that are broken: 2 Mo–O. New ones: 2 Mo–O (2.05 to 2.06 Å).", "r²SCAN": 77.5}, {"member": "bare Mo(110)", "note": "In r²SCAN: The Ar is reflected, and keeps 48.77 eV (97.5% of its energy). Nothing else leaves within 223 fs. No bond is left broken or new. Its own record lists a doubt.", "r²SCAN": 97.5}]}, {"quantity": "the projectile's greatest depth beneath the top layer of Mo atoms, in Å", "methods_and_checks": [{"for": ["Mo(110), with half a layer of O in threefold hollows (2×1)"], "about": "Each value is from one trajectory of a neutral atom into a slab at rest, by Born–Oppenheimer dynamics in VASP in the functional that is named. It hasn't been checked against measurements. That layer's height is the one above which the slab at rest has about one such atom per 30 Å²."}, {"for": ["bare Mo(110)"], "about": "Each value is from one trajectory of a neutral atom into a slab at rest, by Born–Oppenheimer dynamics in VASP in the functional that is named. In r²SCAN this method passed our check against measured scattering and trapping of noble gases on Pt and W, which doesn't test damage or sputtering. That layer's height is the one above which the slab at rest has about one such atom per 30 Å²."}], "members": [{"member": "Mo(110), with half a layer of O in threefold hollows (2×1)", "note": "Its highest Mo, which is bonded to 10 Mo and 2 O, lies 0.0 Å above that layer, and its highest atom of any kind 1.1 Å.", "r²SCAN": -2.36}, {"member": "bare Mo(110)", "note": "Its highest Mo, which is bonded to 10 Mo, lies 0.0 Å above that layer, and its highest atom of any kind 0.0 Å. Its own record lists a doubt.", "r²SCAN": -1.84}]}, {"quantity": "the greatest kinetic energy of any of the slab's atoms, in eV", "methods_and_checks": [{"for": ["Mo(110), with half a layer of O in threefold hollows (2×1)"], "about": "Each value is from one trajectory of a neutral atom into a slab at rest, by Born–Oppenheimer dynamics in VASP in the functional that is named. It hasn't been checked against measurements."}, {"for": ["bare Mo(110)"], "about": "Each value is from one trajectory of a neutral atom into a slab at rest, by Born–Oppenheimer dynamics in VASP in the functional that is named. In r²SCAN this method passed our check against measured scattering and trapping of noble gases on Pt and W, which doesn't test damage or sputtering."}], "members": [{"member": "Mo(110), with half a layer of O in threefold hollows (2×1)", "r²SCAN": 4.33}, {"member": "bare Mo(110)", "note": "Its own record lists a doubt.", "r²SCAN": 0.45}]}, {"quantity": "the potential energy at the step with the greatest force on the projectile, in eV", "methods_and_checks": ["Single points in VASP on structures from one r²SCAN trajectory for each member, counted from the slab at rest and the projectile far away. All the methods share those structures, and what an impact leaves is partly chance, so their agreement doesn't make a jump between members a trend. No such energy has been checked against a measurement."], "members": [{"member": "Mo(110), with half a layer of O in threefold hollows (2×1)", "r²SCAN": 7.35, "r²SCAN+rVV10": 7.16, "PBEsol": 6.79, "RPBE": 7.74}, {"member": "bare Mo(110)", "note": "Its own record lists a doubt.", "r²SCAN": 2.96, "r²SCAN+rVV10": 2.77, "PBEsol": 2.55, "RPBE": 3.47}], "agreement": {"margin": 0.2, "all methods": {"on_each_member's_sign": {"agree": 2, "disagree": 0}, "on_each_pair's_order": {"agree": 1, "disagree": 0}}, "r²SCAN+rVV10 against r²SCAN": {"on_each_member's_sign": {"agree": 2, "disagree": 0}, "on_each_pair's_order": {"agree": 1, "disagree": 0}, "mean_difference": -0.19, "mean_absolute_difference_as_percent_of_the_mean_size": 3.7, "mean_absolute_difference_in_changes_between_members_as_percent_of_their_mean_size": 0.0}, "PBEsol against r²SCAN": {"on_each_member's_sign": {"agree": 2, "disagree": 0}, "on_each_pair's_order": {"agree": 1, "disagree": 0}, "mean_difference": -0.485, "mean_absolute_difference_as_percent_of_the_mean_size": 9.4, "mean_absolute_difference_in_changes_between_members_as_percent_of_their_mean_size": 3.4}, "RPBE against r²SCAN": {"on_each_member's_sign": {"agree": 2, "disagree": 0}, "on_each_pair's_order": {"agree": 1, "disagree": 0}, "mean_difference": 0.45, "mean_absolute_difference_as_percent_of_the_mean_size": 8.7, "mean_absolute_difference_in_changes_between_members_as_percent_of_their_mean_size": 2.7}}}]}